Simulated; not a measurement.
{"formula": "Zr2WPt", "space_group": "P4/mmm", "property": "orbital make-up of the electronic states", "method": {"name": "r²SCAN, with Löwdin's projections of the states", "program": "our DFT code", "known_error": "In our tests on 61 crystals, our DFT code and VASP agreed within 0.05 eV on a centre and 1 point on a share nine times in ten, but another choice of orbitals often changes a share by 10 to 60% of itself, and typically moves a centre by 0.1 eV, or by 0.3 for an early metal's d and 0.7 for a metal's p."}, "notes": ["Our DFT code projects the states on free atoms' orbitals, made orthogonal by Löwdin's method, and our own script averages over energy, so counts and shares are approximate.", "A shell's centre is the mean energy of the middle 80% of its filled states, over all its element's atoms, and its marks are the means around their 10% and 90% points. Its count includes its share of the bonds, so a formally empty shell has one too.", "Energies are from the Fermi level, and states are counted down to −12 eV, or −17 for Zr 4d and W 5d. A shell may have gaps between its marks, so its centre is a mean and needn't be a level. Weight in a distant band can pull a mark far out, and the centre too.", "Densities of states are of both spins, and are converged to about 5%, except beside narrow peaks and in dips. Those at the Fermi level are averaged over about 0.1 eV, so beside a steep edge they take in its tail.", "The rest of the states lies in shells that aren't named, such as most elements' outer s, or in no orbital, as between the atoms. Most metals' empty p shells aren't projected on, so their neighbours' counts and shares take in part of that weight.", "These states are calculated without spin–orbit coupling, which would split Pt 5d and W 5d."], "structure": {"cell": {"a": 3.364, "c": 6.561}, "sites": [["Zr", "2g", 0, 0, 0.2457], ["W", "1c", 0.5, 0.5, 0], ["Pt", "1d", 0.5, 0.5, 0.5]], "relaxed_in": "r²SCAN", "starting_structure": "a guess, made by putting other elements into a known structure and scaling its cell"}, "values": {"filled_shells": {"Zr 4d": {"electrons_per_atom": 3.0, "centre_eV": -2.36, "lower_mark_eV": -4.8, "upper_mark_eV": -0.6}, "W 5d": {"electrons_per_atom": 5.1, "centre_eV": -1.62, "lower_mark_eV": -3.6, "upper_mark_eV": -0.5}, "Pt 5d": {"electrons_per_atom": 8.9, "centre_eV": -3.97, "lower_mark_eV": -5.0, "upper_mark_eV": -2.1}}, "states_at_the_fermi_level_per_eV_per_atom": 0.61, "mean_states_per_eV_per_atom_in_ranges_from_the_fermi_level": {"−1.5 to 0 eV": 0.95, "−0.3 to 0 eV": 0.62, "0 to 0.3 eV": 0.6, "0 to 1.5 eV": 0.71}, "shares_at_the_fermi_level_percent": {"W 5d": 40, "Zr 4d": 38, "Pt 5d": 7, "the rest": 15}, "states_at_the_fermi_level_per_eV_per_atom_of_its_element": {"Zr 4d": 0.46, "W 5d": 0.96, "Pt 5d": 0.18}}, "ground_state": {"method": "r²SCAN", "program": "our DFT code", "energy_above_hull_meV_per_atom": 149, "magnetic_order": "none"}, "notes_on_the_results": {"notes": ["Within 1.5 eV of the Fermi level the density of states, per eV and atom and averaged over about 0.1 eV, is highest (1.36) at −0.95 eV. It stays above half of that from −2.08 to −0.43 eV, which reaches beyond those 1.5 eV. Within 1.5 eV of the Fermi level it is lowest (0.54) at the upper end of that range."]}, "run_times": {"this_property": ["Our DFT code, r²SCAN single point with density of states (4 atoms, 726 k-points, 4,000-point k-mesh for the density of states): 24 s on 4 vCPUs (AMD EPYC)."]}}